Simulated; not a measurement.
{"material": "I-42d AgInS₂(110) on F-43m InSb(110)", "family": "junctions of semiconductors and insulators", "design": {"substrate": "InSb", "film": "AgInS2", "fit": 1}, "method": "One abrupt interface between two stoichiometric slabs in vacuum, at 0 K, with the film strained to the substrate. Indices are on the axes of each space group's standard setting. Each crystal was relaxed beforehand in r²SCAN+rVV10 in VASP. The learned potential PET-MAD ranked its faces and endings, and with D3 chose the arrangement, and but for magnetic metals and some other magnets set the film's thinning and inner displacements and each slab's far face, which DFT holds as they are. r²SCAN+rVV10 in our DFT code (PAW, 480 eV, dipole correction) relaxed up to 6 Å on each side of the interface, and the same atoms of each slab alone, for up to three pairs of endings. The values are those of the pair with the highest work of separation less the cost of its two cuts, which is the potential's less what the bare slabs gain in DFT. Band edges are those of the unstrained bulk crystals in HSE06, plus any spin–orbit shift from r²SCAN in VASP, lined up by the atoms' potentials in each slab's middle, and followed to the interface along any field there.", "check_against_measurements": {"summary": "The valence offsets were compared with published measurements on 103 pairs, whatever face was measured, and the conduction offsets on 40, many of them derived from measured gaps. They were 0.91 and 0.93 eV off (root mean square). Half of the valence offsets were within 0.38 eV, but 19 missed by over 1 eV, and the worst by 3.9 eV. Sorted afterwards, those with a face that is said to be made neutral by a partly filled plane, or with a warning of a field, did no better than predicting no change, and those with a gap of over 6 eV were about 1.2 eV off. The work and the dipole are unchecked. About a fifth of the library was added after this comparison: most of its magnets, ordered alloys and semimetals, every crystal of over 24 atoms, and those with Pr, Nd or a noble gas.", "properties": {"valence offset": {"bar": "missed, with a mean error in a change of 0.92 eV, against a bar of 0.35 and 1.76 for predicting no change", "least_change_taken_as_resolved": "0.95 eV"}, "conduction offset": {"bar": "missed, with a mean error in a change of 0.70 eV, against a bar of 0.35 and 1.42 for predicting no change", "least_change_taken_as_resolved": "0.95 eV"}}}, "known_limit": "Our DFT code often warns that a k-mesh, which is shifted off Γ, lacks the crystal's symmetry. For 107 bulk crystals with that warning, the HSE06 gaps were within 0.1 eV of VASP's. Its effect on the slabs is untested.", "warnings": ["Nothing tests how far the two crystals would react in time, or whether this interface could be grown. Other faces, endings or oxygen contents can give very different values."], "caution": "Some of these results are doubtful; see the notes after them.", "substrate": {"formula": "InSb", "space_group": "F-43m", "lattice_lengths_A": [6.528, 6.528, 6.528], "face": "(110)", "cells_in_the_ending": 1, "outer_planes_before_relaxing": "InSb, InSb at 2.3 Å", "on_the_relaxed_bare_face": "each element's outermost atom lies at a depth of 0.0 Å for Sb and 0.8 Å for In", "hse06_gap_eV": 0.09, "r2scan_rvv10_gap_without_spin_orbit_coupling_eV": 0.09, "spin_orbit_coupling_included": true, "bare_ionisation_energy_eV": 4.59, "bare_electron_affinity_eV": 4.5}, "film": {"formula": "AgInS2", "space_group": "I-42d", "lattice_lengths_A": [5.877, 5.877, 11.228], "face": "(110)", "cells_in_the_ending": 1, "outer_planes_before_relaxing": "AgInS₂, AgInS₂ at 2.1 Å", "on_the_relaxed_bare_face": "each element's outermost atom lies at a depth of 0.0 Å for S, 1.0 Å for In and 1.1 Å for Ag", "note": "The lattice lengths are the unstrained crystal's, and the bare levels the strained film's.", "hse06_gap_eV": 1.45, "r2scan_rvv10_gap_without_spin_orbit_coupling_eV": 0.78, "spin_orbit_coupling_included": true, "bare_ionisation_energy_eV": 6.36, "bare_electron_affinity_eV": 4.91}, "fit": "2 cells of AgInS₂(110) on 3 of InSb(110), with [1-10] along [1-1-2], in 90.4 Å² and 148 atoms; the film is strained by +0.7% and −3.8% in the plane and +1.4% along its normal", "values": {"valence_offset_eV": -1.23, "conduction_offset_eV": 0.13, "work_of_separation_J_per_m2": 0.57, "shortest_distance_across_A": 2.54, "interface_dipole_eV": 0.54, "alignment": "between types I and II, as the two conduction edges are nearly level"}, "standard_errors": {}, "definitions": {"valence_offset_eV": "The film's valence edge less the substrate's.", "conduction_offset_eV": "The film's conduction edge less the substrate's.", "work_of_separation_J_per_m2": "The energy to part the interface into two relaxed slabs, with the film still strained.", "shortest_distance_across_A": "The shortest distance between an atom of the substrate and one of the film.", "interface_dipole_eV": "How far joining raises the film's levels against the substrate's, from where a common vacuum level puts them."}, "search": ["the learned potential PET-MAD, with D3's dispersion, relaxed 32 placings, and has a work of separation of 0.54 J/m² for this one", "InSb ends, before relaxing and in one cell of its face, in InSb, InSb at 2.3 Å", "AgInS₂ ends, before relaxing and in one cell of its face, in AgInS₂, AgInS₂ at 2.1 Å"], "other_endings": [], "bonding": "shortest distance across 2.54 Å (S–In, the film's atom first); contacts within 1.17 times their covalent radii and 0.7 Å of both atoms' shortest: S–In 2.2 per nm² at 2.54–2.72 Å, S–Sb 1.1 per nm² at 2.60 Å, Ag–In 2.2 per nm² at 2.75–2.98 Å, In–Sb 2.2 per nm² at 2.78–2.79 Å", "structure": {"cell_A": [[4.616, 6.528, 0.0], [-9.231, 6.528, 0.0], [0.0, 0.0, 60.48]], "symbols": "In Sb In Sb In Sb In Sb In Sb In Sb In Sb In Sb In Sb In Sb In Sb In Sb In Sb In Sb In Sb In Sb In Sb In Sb In Sb In Sb In Sb In Sb In Sb In Sb In Sb In Sb In Sb In Sb In Sb In Sb S Ag In S S Ag In S S Ag In S S Ag In S S Ag In S S Ag In S S Ag In S S Ag In S S Ag In S S Ag In S S Ag In S S Ag In S S Ag In S S Ag In S S Ag In S S Ag In S S Ag In S S Ag In S S Ag In S S Ag In S S Ag In S S Ag In S", "substrate_atoms": 60, "positions_from_the_learned_potential_A": [[-2.31, 10.26, 8.66], [-4.62, 11.63, 7.84], [-4.61, 6.47, 10.35], [-2.3, 8.11, 10.44], [-2.31, 9.79, 12.71], [-4.62, 11.42, 12.71], [-4.62, 6.53, 15.02], [-2.31, 8.16, 15.02], [-2.31, 9.79, 17.33], [-4.62, 11.42, 17.33], [-4.62, 6.53, 19.64], [-2.31, 8.16, 19.64], [-2.31, 9.79, 21.94], [-4.62, 11.42, 21.94], [-4.62, 6.53, 24.25], [-2.31, 8.16, 24.25], [-2.31, 9.73, 26.56], [-4.58, 11.39, 26.57], [-4.89, 6.75, 28.84], [-2.22, 7.91, 28.75], [2.3, 3.73, 8.66], [0.0, 5.1, 7.84], [-4.61, 13.0, 10.35], [-6.92, 8.11, 10.44], [2.31, 3.26, 12.71], [-0.0, 4.9, 12.71], [0.0, 0.0, 15.02], [-6.92, 8.16, 15.02], [-6.92, 9.79, 17.33], [-0.0, 4.9, 17.33], [0.0, 0.0, 19.64], [-6.92, 8.16, 19.64], [2.31, 3.26, 21.94], [-0.0, 4.9, 21.94], [0.0, 0.0, 24.25], [-6.92, 8.16, 24.25], [2.31, 3.33, 26.46], [0.0, 4.89, 26.51], [-4.53, 12.44, 29.25], [-7.33, 8.13, 28.62], [-2.31, 3.73, 8.66], [-4.62, 5.1, 7.84], [0.01, 6.47, 10.35], [2.31, 8.11, 10.44], [-2.31, 3.26, 12.71], [-4.62, 4.9, 12.71], [0.0, 6.53, 15.02], [-2.31, 1.63, 15.02], [-2.31, 3.26, 17.33], [-4.62, 4.9, 17.33], [0.0, 6.53, 19.64], [2.31, 8.16, 19.64], [-2.31, 3.26, 21.94], [-4.62, 4.9, 21.94], [0.0, 6.53, 24.25], [-2.31, 1.63, 24.25], [-2.38, 3.38, 26.53], [-4.71, 4.95, 26.62], [0.21, 6.54, 28.76], [-2.03, 1.5, 28.62], [0.57, 5.53, 52.64], [0.42, 3.38, 51.5], [-4.48, 6.53, 51.62], [-1.83, 2.36, 52.11], [-2.81, 5.65, 50.06], [-0.25, 6.14, 50.34], [-2.86, 3.19, 50.05], [-7.41, 8.7, 49.89], [-1.74, 2.32, 48.0], [-3.99, 6.32, 47.91], [0.6, 3.05, 47.93], [0.52, 5.52, 47.94], [-7.51, 8.79, 45.89], [-2.79, 3.03, 45.84], [-0.53, 6.33, 45.84], [-2.87, 5.56, 45.79], [0.6, 5.56, 43.78], [0.66, 3.03, 43.73], [-3.99, 6.33, 43.73], [-1.74, 2.26, 43.68], [-2.89, 5.53, 41.67], [-0.48, 6.3, 41.63], [-2.84, 3.07, 41.62], [-7.48, 8.82, 41.57], [-1.71, 2.3, 39.57], [-3.95, 6.3, 39.52], [0.63, 3.07, 39.52], [0.57, 5.53, 39.47], [-7.51, 8.79, 37.46], [-2.79, 3.03, 37.42], [-0.53, 6.33, 37.41], [-2.87, 5.56, 37.36], [0.61, 5.59, 35.35], [0.5, 3.05, 35.43], [-3.99, 6.31, 35.32], [-1.89, 2.36, 35.14], [-2.79, 5.53, 33.27], [-0.31, 6.24, 33.11], [-2.96, 3.08, 33.0], [1.62, 2.32, 33.25], [-1.58, 2.31, 31.01], [3.02, 6.1, 31.38], [1.03, 2.95, 30.9], [0.64, 5.4, 30.98], [-6.35, 5.53, 52.64], [-1.89, 9.91, 51.5], [2.45, 6.53, 51.62], [-4.14, 8.88, 52.11], [-5.12, 12.17, 50.06], [-7.17, 6.14, 50.34], [-5.17, 9.72, 50.05], [-0.49, 8.7, 49.89], [-4.04, 8.85, 48.0], [2.93, 6.32, 47.91], [-1.7, 9.58, 47.93], [-6.4, 5.52, 47.94], [-0.58, 8.79, 45.89], [-5.1, 9.56, 45.84], [-7.45, 6.33, 45.84], [-5.17, 12.09, 45.79], [-6.33, 5.56, 43.78], [-1.64, 9.56, 43.73], [2.93, 6.33, 43.73], [-4.05, 8.79, 43.68], [-5.2, 12.05, 41.67], [-7.41, 6.3, 41.63], [-5.15, 9.59, 41.62], [-0.56, 8.82, 41.57], [-4.02, 8.82, 39.57], [2.97, 6.3, 39.52], [-1.68, 9.59, 39.52], [-6.36, 5.53, 39.47], [-0.58, 8.79, 37.46], [-5.1, 9.56, 37.42], [-7.45, 6.33, 37.41], [-5.17, 12.09, 37.36], [-6.34, 5.59, 35.3], [-1.53, 9.59, 35.25], [2.92, 6.46, 35.38], [-3.96, 8.77, 35.34], [-5.02, 12.13, 33.48], [-7.15, 6.34, 32.93], [-5.31, 9.69, 33.5], [-0.64, 8.77, 33.03], [-4.4, 9.12, 31.32], [-4.38, 6.68, 31.8], [-1.95, 9.48, 31.03], [-6.27, 5.38, 30.76]], "relaxed_positions_A": [[-2.31, 10.26, 8.66], [-4.62, 11.63, 7.84], [-4.61, 6.47, 10.35], [-2.3, 8.11, 10.44], [-2.31, 9.79, 12.71], [-4.62, 11.42, 12.71], [-4.62, 6.53, 15.02], [-2.31, 8.16, 15.02], [-2.31, 9.79, 17.33], [-4.62, 11.42, 17.33], [-4.62, 6.53, 19.64], [-2.31, 8.16, 19.64], [-2.31, 9.79, 21.94], [-4.62, 11.42, 21.94], [-4.62, 6.53, 24.25], [-2.31, 8.16, 24.25], [-2.38, 9.79, 26.54], [-4.62, 11.49, 26.63], [-4.89, 6.77, 28.83], [-2.21, 7.92, 28.72], [2.3, 3.73, 8.66], [0.0, 5.1, 7.84], [-4.61, 13.0, 10.35], [-6.92, 8.11, 10.44], [2.31, 3.26, 12.71], [0.0, 4.9, 12.71], [0.0, 0.0, 15.02], [-6.92, 8.16, 15.02], [-6.92, 9.79, 17.33], [0.0, 4.9, 17.33], [0.0, 0.0, 19.64], [-6.92, 8.16, 19.64], [2.31, 3.26, 21.94], [0.0, 4.9, 21.94], [0.0, 0.0, 24.25], [-6.92, 8.16, 24.25], [2.35, 3.32, 26.48], [-0.01, 4.83, 26.46], [-4.45, 12.28, 29.47], [-7.35, 8.1, 28.62], [-2.31, 3.73, 8.66], [-4.62, 5.1, 7.84], [0.01, 6.47, 10.35], [2.31, 8.11, 10.44], [-2.31, 3.26, 12.71], [-4.62, 4.9, 12.71], [0.0, 6.53, 15.02], [-2.31, 1.63, 15.02], [-2.31, 3.26, 17.33], [-4.62, 4.9, 17.33], [0.0, 6.53, 19.64], [2.31, 8.16, 19.64], [-2.31, 3.26, 21.94], [-4.62, 4.9, 21.94], [0.0, 6.53, 24.25], [-2.31, 1.63, 24.25], [-2.41, 3.35, 26.56], [-4.72, 4.95, 26.62], [0.21, 6.5, 28.69], [-1.97, 1.4, 28.57], [0.6, 5.57, 52.64], [0.44, 3.42, 51.51], [-4.45, 6.57, 51.62], [-1.81, 2.39, 52.11], [-2.79, 5.68, 50.06], [-0.23, 6.17, 50.35], [-2.83, 3.23, 50.05], [-7.39, 8.73, 49.89], [-1.71, 2.36, 48.01], [-3.97, 6.35, 47.91], [0.63, 3.09, 47.93], [0.55, 5.56, 47.95], [-7.48, 8.83, 45.89], [-2.77, 3.07, 45.85], [-0.5, 6.37, 45.84], [-2.84, 5.6, 45.79], [0.62, 5.59, 43.79], [0.69, 3.07, 43.74], [-3.96, 6.37, 43.74], [-1.72, 2.3, 43.69], [-2.87, 5.56, 41.68], [-0.46, 6.33, 41.64], [-2.81, 3.1, 41.63], [-7.46, 8.86, 41.58], [-1.68, 2.33, 39.57], [-3.93, 6.33, 39.52], [0.65, 3.1, 39.52], [0.59, 5.56, 39.47], [-7.48, 8.83, 37.46], [-2.77, 3.07, 37.42], [-0.5, 6.37, 37.41], [-2.84, 5.6, 37.37], [0.64, 5.58, 35.38], [0.53, 3.05, 35.41], [-3.97, 6.32, 35.32], [-1.88, 2.38, 35.13], [-2.78, 5.54, 33.28], [-0.29, 6.25, 33.14], [-2.93, 3.09, 32.98], [1.63, 2.3, 33.23], [-1.58, 2.3, 30.98], [2.92, 6.18, 31.46], [1.02, 2.97, 30.89], [0.6, 5.41, 30.96], [-6.33, 5.57, 52.64], [-1.87, 9.95, 51.51], [2.47, 6.57, 51.62], [-4.11, 8.92, 52.11], [-5.1, 12.21, 50.06], [-7.15, 6.17, 50.35], [-5.14, 9.75, 50.05], [-0.47, 8.73, 49.89], [-4.02, 8.89, 48.01], [2.96, 6.35, 47.91], [-1.68, 9.62, 47.93], [-6.38, 5.56, 47.95], [-0.56, 8.83, 45.89], [-5.07, 9.6, 45.85], [-7.43, 6.37, 45.84], [-5.15, 12.12, 45.79], [-6.3, 5.59, 43.79], [-1.62, 9.59, 43.74], [2.96, 6.37, 43.74], [-4.02, 8.83, 43.69], [-5.18, 12.09, 41.68], [-7.38, 6.33, 41.64], [-5.12, 9.63, 41.63], [-0.53, 8.86, 41.58], [-3.99, 8.86, 39.57], [3.0, 6.33, 39.52], [-1.66, 9.63, 39.52], [-6.33, 5.56, 39.47], [-0.56, 8.83, 37.46], [-5.07, 9.6, 37.42], [-7.43, 6.37, 37.41], [-5.15, 12.12, 37.37], [-6.33, 5.63, 35.3], [-1.55, 9.63, 35.25], [2.94, 6.48, 35.37], [-3.96, 8.79, 35.34], [-5.0, 12.14, 33.48], [-7.14, 6.33, 32.87], [-5.3, 9.7, 33.49], [-0.61, 8.77, 33.05], [-4.36, 9.11, 31.33], [-4.37, 6.67, 31.77], [-1.9, 9.43, 31.03], [-6.21, 5.34, 30.74]], "largest_force_eV_per_A": 0.024}, "notes_on_the_results": {"warnings": ["r²SCAN inverts InSb's bands, at least with spin–orbit coupling, so its shifts are those of its p and s levels at Γ, which were told apart once beforehand. Its edges are less sure for that."]}, "run_times": ["structure search with the learned potential PET-MAD and D3 (148 atoms): 210 s on 16 vCPUs (AMD EPYC).", "r²SCAN+rVV10 potentials and edges of a bulk crystal in our DFT code, 2 runs (2 to 8 atoms): 5 to 7 s each on 16 vCPUs (AMD EPYC).", "HSE06 band edges of a bulk crystal in our DFT code, 2 runs (2 to 8 atoms): 6 to 20 s each on 16 vCPUs (AMD EPYC).", "r²SCAN+rVV10 relaxation of a slab in our DFT code, 3 runs (60 to 148 atoms): 63 to 402 s each on 16 vCPUs (AMD EPYC, Intel Xeon).", "r²SCAN+rVV10 single point of a slab in our DFT code, 3 runs (60 to 148 atoms): 34 to 270 s each on 16 vCPUs (AMD EPYC, Intel Xeon)."]}